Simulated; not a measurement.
{"material": "amorphous As₄₇Ge₁₁Se₂₅.₆Te₁₆.₄", "family": "chalcogenide glasses", "design": {"Ge": 11, "As": 47, "Sb": 0, "Si": 0, "Ga": 0, "chalcogens": {"Se": 61, "Te": 39}}, "nominal_atomic_percent": {"As": 47, "Ge": 11, "Se": 25.62, "Te": 16.38}, "method": "One small cell of this glass, which a learned potential quenched from the melt. r²SCAN-D3 in the DFT code relaxed the atoms without spin, in a cell whose volume the potential had set, and HSE06 was run on the result. A gap lies between a cell's highest filled and lowest empty levels at Γ. The gap without tail states leaves about four orbitals per hundred atoms out of each band. The formation energy is from the elements' crystals, with no correction. The quench is many orders of magnitude faster than any real melt's, and the glass has no hydrogen or pores, so a deposited film may be denser or lighter. This composition may crystallise or unmix when it is really melted. In tests r²SCAN-D3 lowered the potential's resting cells by 20 to 75 meV/atom, so the potential's structures are approximate.", "check_against_measurements": "None of these values has been checked against measurements.", "atoms_in_the_cell": {"As": 38, "Ge": 9, "Se": 21, "Te": 13}, "shows_crystalline_order": false, "formation_energy_ev_per_atom": 0.033, "r2scan_gap_ev": 0.738, "r2scan_gap_without_tail_states_ev": 1.332, "hse06_gap_ev": 1.057, "hse06_gap_without_tail_states_ev": 1.742, "relaxation": {"converged": true, "steps": 13, "energy_change_ev": -3.447, "largest_force_left_ev_per_angstrom": 0.055}, "structure_from_the_learned_potential": {"cubic_cell_side_angstrom": 13.486, "positions_angstrom": {"As": [[13.37, 11.979, 3.633], [7.504, 5.888, 3.803], [3.837, 5.863, 6.425], [2.995, 7.054, 4.39], [0.953, 1.787, 3.753], [3.668, 0.765, 6.342], [12.576, 2.719, 13.15], [2.647, 4.602, 9.698], [9.181, 7.672, 10.701], [6.82, 11.754, 6.373], [9.426, 11.506, 13.097], [6.809, 9.323, 5.618], [9.209, 4.26, 11.936], [11.64, 6.857, 6.914], [0.866, 13.017, 11.708], [13.221, 11.04, 12.655], [13.281, 0.387, 2.037], [1.85, 4.274, 6.418], [8.785, 1.834, 11.538], [0.913, 8.143, 7.969], [5.227, 10.947, 8.12], [12.535, 7.815, 4.779], [3.643, 10.385, 4.766], [8.319, 8.807, 8.643], [2.015, 5.535, 11.934], [10.001, 5.73, 3.837], [0.367, 9.566, 5.963], [3.272, 11.714, 0.942], [1.334, 13.369, 5.344], [12.58, 10.36, 10.291], [6.459, 11.374, 10.239], [3.326, 5.347, 2.575], [2.048, 10.916, 2.954], [10.317, 4.881, 6.178], [0.825, 5.959, 4.754], [5.294, 9.16, 11.105], [6.358, 1.199, 9.269], [7.502, 6.265, 1.354]], "Ge": [[10.125, 8.763, 6.948], [1.697, 0.09, 0.492], [8.592, 9.14, 12.681], [8.716, 4.171, 0.892], [7.539, 3.342, 7.199], [6.792, 3.517, 3.649], [1.458, 3.178, 12.42], [4.841, 12.506, 5.079], [6.957, 11.953, 2.428]], "Se": [[2.25, 2.3, 10.328], [5.277, 0.078, 3.013], [12.369, 2.347, 4.879], [6.247, 9.096, 13.269], [8.723, 1.94, 8.892], [7.938, 2.102, 5.198], [8.708, 11.039, 9.434], [7.06, 2.568, 1.459], [3.284, 7.848, 7.713], [0.598, 4.852, 8.408], [5.381, 3.134, 8.123], [1.338, 9.916, 9.531], [7.271, 12.477, 0.099], [8.251, 5.606, 7.209], [0.933, 4.918, 2.592], [6.375, 2.001, 11.542], [10.456, 3.769, 2.491], [9.033, 8.944, 4.827], [11.612, 4.586, 11.96], [2.906, 2.136, 0.526], [10.419, 11.228, 1.82]], "Te": [[12.07, 0.778, 11.459], [5.904, 6.636, 10.463], [1.171, 8.665, 1.991], [5.694, 9.542, 3.172], [11.745, 10.794, 6.973], [4.202, 3.392, 4.12], [13.088, 1.01, 6.93], [11.82, 7.92, 10.902], [9.21, 12.727, 3.515], [2.042, 9.766, 12.977], [3.512, 12.895, 8.55], [9.668, 7.675, 1.073], [4.546, 5.436, 12.57]]}}, "structure_relaxed_by_dft": {"cubic_cell_side_angstrom": 13.486, "positions_angstrom": {"As": [[13.221, 11.502, 2.948], [7.411, 5.997, 3.461], [3.707, 5.824, 6.622], [2.94, 7.125, 4.335], [0.999, 1.417, 4.119], [3.249, 0.659, 6.408], [12.635, 2.892, 13.079], [2.687, 4.679, 9.696], [9.464, 7.707, 11.109], [6.679, 11.898, 6.472], [10.041, 11.649, 13.058], [6.744, 9.403, 5.869], [9.157, 3.749, 11.797], [11.526, 6.637, 6.905], [1.025, 13.072, 11.88], [13.485, 11.023, 12.763], [13.29, 0.309, 2.253], [1.779, 4.333, 6.537], [8.858, 1.246, 11.379], [0.684, 8.136, 8.116], [5.005, 10.919, 8.018], [12.42, 7.653, 4.785], [3.571, 10.411, 4.851], [8.506, 8.65, 8.997], [2.022, 5.745, 11.867], [9.874, 5.764, 3.615], [0.3, 9.373, 5.949], [3.385, 11.813, 0.992], [1.118, 13.013, 5.761], [12.596, 10.457, 10.482], [6.288, 11.223, 10.122], [3.214, 5.307, 2.619], [2.07, 10.799, 2.869], [10.12, 4.859, 5.926], [0.801, 5.991, 4.827], [5.303, 9.134, 11.004], [6.566, 0.964, 8.925], [7.567, 6.305, 1.029]], "Ge": [[10.144, 8.646, 7.14], [1.704, 0.2, 0.7], [8.725, 9.464, 12.754], [8.69, 4.143, 0.699], [7.524, 3.214, 6.945], [6.642, 3.669, 3.386], [1.546, 3.362, 12.435], [4.702, 12.586, 5.147], [6.753, 11.892, 2.107]], "Se": [[2.448, 2.37, 10.481], [5.167, 0.066, 3.052], [12.508, 2.369, 5.195], [6.333, 9.486, 13.104], [8.888, 1.817, 8.24], [7.878, 2.235, 4.822], [8.594, 10.99, 9.508], [6.764, 2.793, 1.195], [3.06, 7.602, 8.14], [0.573, 4.876, 8.525], [5.407, 2.847, 7.899], [1.224, 10.142, 9.342], [8.319, 13.249, 13.253], [8.038, 5.517, 6.941], [0.84, 4.721, 2.773], [6.507, 1.766, 11.204], [10.4, 3.778, 2.336], [8.929, 8.91, 5.058], [11.462, 4.447, 11.668], [2.804, 2.36, 0.723], [10.493, 11.256, 1.973]], "Te": [[12.285, 0.914, 11.431], [6.01, 6.584, 10.439], [1.358, 8.392, 2.268], [5.633, 9.521, 3.489], [11.759, 10.684, 6.936], [4.181, 3.453, 4.214], [13.136, 1.069, 7.342], [12.059, 7.99, 11.254], [8.916, 12.622, 3.481], [2.473, 10.172, 12.635], [3.646, 13.055, 8.75], [9.377, 8.174, 1.442], [4.578, 5.791, 12.618]]}}, "run_times": ["a learned potential's quench at 0.5 K/ps in LAMMPS, 4 melts to a run, 4 runs (399 to 401 atoms): 7,235 to 7,463 s each on 4 vCPUs (AMD EPYC).", "a learned potential's quench of 6 small cells in LAMMPS (81 atoms): 299 s on 4 vCPUs (AMD EPYC).", "r²SCAN-D3 relaxation, 6 runs (80 to 82 atoms): 138 to 464 s each on 16 vCPUs (AMD EPYC, Intel Xeon).", "r²SCAN-D3 single point, 6 runs (80 to 82 atoms): 11 to 21 s each on 16 vCPUs (AMD EPYC, Intel Xeon).", "HSE06 single point, 6 runs (80 to 82 atoms): 37 to 116 s each on 16 vCPUs (AMD EPYC, Intel Xeon)."]}